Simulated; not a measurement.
{"material": "P2₁/m PbTi₃O₇(001) on F-43m BP(111)B", "family": "junctions of semiconductors and insulators", "design": {"substrate": "BP", "film": "PbTi3O7", "fit": 1}, "method": "One abrupt interface between two stoichiometric slabs in vacuum, at 0 K, with the film strained to the substrate. Indices are on the axes of each space group's standard setting. Each crystal was relaxed beforehand in r²SCAN+rVV10 in VASP. The learned potential PET-MAD ranked its faces and endings, and with D3 chose the arrangement, and but for magnetic metals and some other magnets set the film's thinning and inner displacements and each slab's far face, which DFT holds as they are. r²SCAN+rVV10 in our DFT code (PAW, 480 eV, dipole correction) relaxed up to 6 Å on each side of the interface, and the same atoms of each slab alone, for up to three pairs of endings. The values are those of the pair with the highest work of separation less the cost of its two cuts, which is the potential's less what the bare slabs gain in DFT. Band edges are those of the unstrained bulk crystals in HSE06, plus any spin–orbit shift from r²SCAN in VASP, lined up by the atoms' potentials in each slab's middle, and followed to the interface along any field there.", "check_against_measurements": {"summary": "The valence offsets were compared with published measurements on 103 pairs, whatever face was measured, and the conduction offsets on 40, many of them derived from measured gaps. They were 0.91 and 0.93 eV off (root mean square). Half of the valence offsets were within 0.38 eV, but 19 missed by over 1 eV, and the worst by 3.9 eV. Sorted afterwards, those with a face that is said to be made neutral by a partly filled plane, or with a warning of a field, did no better than predicting no change, and those with a gap of over 6 eV were about 1.2 eV off. The work and the dipole are unchecked. About a fifth of the library was added after this comparison: most of its magnets, ordered alloys and semimetals, every crystal of over 24 atoms, and those with Pr, Nd or a noble gas.", "properties": {"valence offset": {"bar": "missed, with a mean error in a change of 0.92 eV, against a bar of 0.35 and 1.76 for predicting no change", "least_change_taken_as_resolved": "0.95 eV"}, "conduction offset": {"bar": "missed, with a mean error in a change of 0.70 eV, against a bar of 0.35 and 1.42 for predicting no change", "least_change_taken_as_resolved": "0.95 eV"}}}, "known_limit": "Our DFT code often warns that a k-mesh, which is shifted off Γ, lacks the crystal's symmetry. For 107 bulk crystals with that warning, the HSE06 gaps were within 0.1 eV of VASP's. Its effect on the slabs is untested.", "warnings": ["Nothing tests how far the two crystals would react in time, or whether this interface could be grown. Other faces, endings or oxygen contents can give very different values."], "caution": "Some of these results are doubtful; see the notes after them.", "substrate": {"formula": "BP", "space_group": "F-43m", "lattice_lengths_A": [4.527, 4.527, 4.527], "face": "(111)B", "cells_in_the_ending": 4, "outer_planes_before_relaxing": "B, P₄ at 2.0 Å, B₄ at 2.6 Å", "on_the_relaxed_bare_face": "each element's outermost atom lies at a depth of 0.0 Å for B and 0.5 Å for P", "hse06_gap_eV": 1.95, "r2scan_rvv10_gap_without_spin_orbit_coupling_eV": 1.38, "spin_orbit_coupling_included": false, "bare_ionisation_energy_eV": 5.73, "bare_electron_affinity_eV": 3.78}, "film": {"formula": "PbTi3O7", "space_group": "P2_1/m", "lattice_lengths_A": [6.585, 3.808, 10.722], "face": "(001)", "cells_in_the_ending": 1, "outer_planes_before_relaxing": "PbO, TiO at 0.9 Å, O at 1.3 Å, O₂ at 2.5 Å", "on_the_relaxed_bare_face": "each element's outermost atom lies at a depth of 0.0 Å for O, 0.2 Å for Pb and 1.2 Å for Ti", "note": "The lattice lengths are the unstrained crystal's, and the bare levels the strained film's.", "hse06_gap_eV": 3.29, "r2scan_rvv10_gap_without_spin_orbit_coupling_eV": 2.32, "spin_orbit_coupling_included": true, "bare_ionisation_energy_eV": 6.19, "bare_electron_affinity_eV": 2.9}, "fit": "3 cells of PbTi₃O₇(001) on 8 of BP(111)B, with [100] along [10-1], in 71.0 Å² and 276 atoms; the film is strained by −2.8% and −2.9% in the plane and +2.8% along its normal", "values": {"valence_offset_eV": -2.05, "conduction_offset_eV": -0.71, "work_of_separation_J_per_m2": 1.28, "shortest_distance_across_A": 1.36, "interface_dipole_eV": -1.59, "alignment": "staggered (type II), with the lower conduction edge in PbTi₃O₇ and the higher valence edge in BP"}, "standard_errors": {"work_of_separation_J_per_m2": 0.1, "valence_offset_eV": 0.1, "conduction_offset_eV": 0.1, "interface_dipole_eV": 0.43, "shortest_distance_across_A": 0.01}, "definitions": {"valence_offset_eV": "The film's valence edge less the substrate's.", "conduction_offset_eV": "The film's conduction edge less the substrate's.", "work_of_separation_J_per_m2": "The energy to part the interface into two relaxed slabs, with the film still strained.", "shortest_distance_across_A": "The shortest distance between an atom of the substrate and one of the film.", "interface_dipole_eV": "How far joining raises the film's levels against the substrate's, from where a common vacuum level puts them.", "standard_errors": "Rough allowances for tied endings, a field in a slab, charge in r²SCAN's bands or a semimetal's gap on the k-mesh. They aren't statistical, and leave out the method's own error."}, "search": ["the learned potential PET-MAD, with D3's dispersion, relaxed 64 placings of 4 pairs of endings, and has a work of separation of 1.36 J/m² for this one", "BP(111)B is made neutral by a partly filled outer plane, and ends, before relaxing and in 4 cells of its face, in B, P₄ at 2.0 Å, B₄ at 2.6 Å", "PbTi₃O₇ ends, before relaxing and in one cell of its face, in PbO, TiO at 0.9 Å, O at 1.3 Å, O₂ at 2.5 Å"], "other_endings": ["in the same DFT with BP ending in P₃, B₄ at 0.7 Å, P₄ at 2.6 Å, which ranks 0.14 J/m² behind: valence offset −2.21 eV, conduction offset −0.87 eV, dipole −2.47 eV and work of separation 1.14 J/m², with a bare ionisation energy of 6.44 eV for BP and O–P nearest across (its joined cell's furthest atom, of O, moved 2.87 Å; less sure, for a field in a slab, states deep in a bare slab's gap and a rearranged joined cell)", "in the same DFT with PbTi₃O₇ ending in O, TiO at 0.8 Å, O at 1.0 Å, Ti at 1.6 Å, which ranks 0.20 J/m² behind: valence offset −2.22 eV, conduction offset −0.89 eV, dipole −0.73 eV and work of separation 1.07 J/m², with a bare ionisation energy of 7.22 eV for PbTi₃O₇ and O–B nearest across (its joined cell's furthest atom, of B, moved 2.12 Å; less sure, for a field in a slab, next to no gap in the joined cell, states deep in a bare slab's gap, a rearranged joined cell and a rearranged bare slab)", "another pair of endings ties with the first, in this ranking or in the potential's alone, so its values could have come first"], "bonding": "shortest distance across 1.36 Å (O–B, the film's atom first); contacts within 1.17 times their covalent radii and 0.7 Å of both atoms' shortest: O–B 2.8 per nm² at 1.36 Å, Pb–P 1.4 per nm² at 2.76 Å", "structure": {"cell_A": [[6.402, 0.0, 0.0], [0.0, 11.089, 0.0], [0.0, 0.0, 60.48]], "symbols": "B B B P P P P B B B B P P P P B B B B P P P P B B B B P P P P B B B B P P P P B B B B P P P P B B B B P P P P B B B B P P P P B B B B P P P P B B B B P P P P B B B B P P P P B B B B P P P P B B B B P P P P B B B B P P P P B B B B P P P P B B B B P P P P B B B B P P P P B B B B P P P P B O Ti O O Ti O O Ti O O Ti O O Pb Ti O O O O Ti Pb O O Ti O O Ti O O Ti O O Ti O O Pb Ti O O O O Ti Pb O O Ti O O Ti O O Ti O O Ti O O Pb Ti O O O O Ti Pb O O Ti O O Ti O O Ti O O Ti O O Pb Ti O O O O Ti Pb O O Ti O O Ti O O Ti O O Ti O O Pb Ti O O O O Ti Pb O O Ti O O Ti O O Ti O O Ti O O Pb Ti O O O O Ti Pb O", "substrate_atoms": 144, "positions_from_the_learned_potential_A": [[4.85, 2.75, 7.83], [0.0, 0.06, 7.83], [1.55, 2.75, 7.83], [1.67, 0.9, 8.01], [6.4, 3.78, 8.01], [4.74, 0.89, 8.01], [3.2, 3.7, 8.06], [0.0, 3.71, 10.05], [1.61, 0.92, 10.05], [3.2, 3.7, 10.1], [4.8, 0.92, 10.05], [3.2, 1.84, 10.71], [1.6, 4.63, 10.71], [0.0, 1.85, 10.69], [4.81, 4.62, 10.71], [1.6, 4.62, 12.67], [3.2, 1.85, 12.67], [4.8, 4.62, 12.67], [0.0, 1.85, 12.67], [4.8, 2.77, 13.32], [0.0, 0.0, 13.32], [1.6, 2.77, 13.32], [3.2, 0.0, 13.32], [0.0, 0.0, 15.28], [4.8, 2.77, 15.28], [3.2, 0.0, 15.28], [1.6, 2.77, 15.28], [0.0, 3.7, 15.93], [1.6, 0.92, 15.93], [3.2, 3.7, 15.93], [4.8, 0.92, 15.93], [1.6, 0.92, 17.89], [6.4, 3.7, 17.89], [4.8, 0.92, 17.89], [3.2, 3.7, 17.89], [1.6, 4.62, 18.55], [3.2, 1.85, 18.55], [4.8, 4.62, 18.55], [0.0, 1.85, 18.55], [3.2, 1.85, 20.51], [1.6, 4.62, 20.51], [0.0, 1.85, 20.51], [4.8, 4.62, 20.51], [0.0, 0.0, 21.16], [4.8, 2.77, 21.16], [3.2, 0.0, 21.16], [1.6, 2.77, 21.16], [4.8, 2.77, 23.12], [0.0, 0.0, 23.12], [1.6, 2.77, 23.12], [3.2, 0.0, 23.12], [1.6, 0.92, 23.77], [6.4, 3.7, 23.77], [4.8, 0.92, 23.77], [3.2, 3.7, 23.77], [6.39, 3.69, 25.74], [1.6, 0.92, 25.76], [3.19, 3.69, 25.75], [4.8, 0.92, 25.74], [3.2, 1.84, 26.41], [1.59, 4.63, 26.39], [6.39, 1.84, 26.41], [4.79, 4.62, 26.41], [1.55, 4.67, 28.36], [3.22, 1.84, 28.39], [4.82, 4.63, 28.41], [6.37, 1.84, 28.39], [4.78, 2.78, 29.09], [6.38, 11.06, 29.04], [1.59, 2.8, 28.92], [3.22, 0.01, 29.11], [1.59, 2.96, 30.84], [1.65, 8.3, 7.83], [3.2, 5.6, 7.83], [4.75, 8.3, 7.83], [4.87, 6.44, 8.01], [3.2, 9.32, 8.01], [1.53, 6.44, 8.01], [6.4, 9.25, 8.06], [3.2, 9.25, 10.05], [4.81, 6.47, 10.05], [0.0, 9.24, 10.1], [1.6, 6.47, 10.05], [0.0, 7.39, 10.71], [4.8, 10.17, 10.71], [3.21, 7.39, 10.69], [1.61, 10.17, 10.71], [4.8, 10.16, 12.67], [6.4, 7.39, 12.67], [1.6, 10.16, 12.67], [3.2, 7.39, 12.67], [1.6, 8.32, 13.32], [3.2, 5.54, 13.32], [4.8, 8.32, 13.32], [6.4, 5.54, 13.32], [3.2, 5.54, 15.28], [1.6, 8.32, 15.28], [6.4, 5.54, 15.28], [4.8, 8.32, 15.28], [3.2, 9.24, 15.93], [4.8, 6.47, 15.93], [0.0, 9.24, 15.93], [1.6, 6.47, 15.93], [4.8, 6.47, 17.89], [3.2, 9.24, 17.89], [1.6, 6.47, 17.89], [6.4, 9.24, 17.89], [4.8, 10.16, 18.55], [0.0, 7.39, 18.55], [1.6, 10.16, 18.55], [3.2, 7.39, 18.55], [0.0, 7.39, 20.51], [4.8, 10.16, 20.51], [3.2, 7.39, 20.51], [1.6, 10.16, 20.51], [3.2, 5.54, 21.16], [1.6, 8.32, 21.16], [6.4, 5.54, 21.16], [4.8, 8.32, 21.16], [1.6, 8.32, 23.12], [3.2, 5.54, 23.12], [4.8, 8.32, 23.12], [6.4, 5.54, 23.12], [4.8, 6.47, 23.77], [3.2, 9.24, 23.77], [1.6, 6.47, 23.77], [0.0, 9.24, 23.77], [3.2, 9.26, 25.71], [4.82, 6.45, 25.72], [0.0, 9.24, 25.75], [1.58, 6.46, 25.71], [0.0, 7.39, 26.41], [4.79, 10.16, 26.39], [3.2, 7.39, 26.23], [1.61, 10.16, 26.43], [4.77, 10.19, 28.34], [0.0, 7.31, 28.41], [1.64, 10.17, 28.45], [3.2, 7.39, 28.06], [1.65, 8.27, 28.99], [3.19, 5.6, 28.93], [4.75, 8.29, 28.93], [6.38, 5.53, 29.13], [3.18, 7.34, 29.79], [5.31, 4.94, 52.65], [3.69, 4.94, 51.87], [1.8, 4.94, 52.25], [3.59, 6.79, 51.47], [0.29, 4.94, 51.36], [0.03, 6.79, 50.71], [4.59, 4.94, 50.13], [4.44, 6.79, 49.64], [0.98, 4.94, 49.33], [2.89, 6.79, 48.86], [1.0, 6.79, 48.77], [5.49, 6.8, 48.08], [1.28, 6.78, 46.93], [2.96, 4.95, 46.65], [5.85, 6.8, 46.13], [6.08, 4.94, 45.8], [4.1, 6.76, 45.57], [2.17, 4.95, 44.45], [0.19, 6.79, 44.21], [0.42, 4.92, 43.88], [3.3, 6.78, 43.36], [4.98, 4.94, 43.08], [0.83, 4.94, 41.91], [5.29, 4.96, 41.28], [3.41, 4.97, 40.96], [5.35, 6.8, 40.82], [1.82, 4.91, 40.26], [1.56, 6.77, 39.75], [6.18, 4.95, 39.35], [5.93, 6.81, 38.84], [2.4, 4.92, 38.28], [4.34, 6.75, 38.14], [2.45, 6.76, 37.82], [0.5, 6.81, 37.16], [2.74, 6.68, 36.01], [4.47, 4.98, 35.79], [0.84, 6.79, 35.25], [1.06, 4.95, 34.91], [5.56, 6.87, 34.63], [3.79, 4.91, 33.41], [1.51, 6.67, 33.12], [2.05, 4.88, 33.12], [5.08, 6.9, 31.85], [1.87, 4.17, 31.38], [5.31, 8.64, 52.65], [3.69, 8.64, 51.87], [1.8, 8.64, 52.25], [3.59, 10.49, 51.47], [0.29, 8.64, 51.36], [0.03, 10.49, 50.71], [4.59, 8.64, 50.13], [4.44, 10.49, 49.64], [0.98, 8.64, 49.33], [2.89, 10.49, 48.86], [1.0, 10.48, 48.77], [5.49, 10.49, 48.08], [1.28, 10.48, 46.93], [2.96, 8.64, 46.65], [5.85, 10.5, 46.13], [6.08, 8.63, 45.8], [4.1, 10.46, 45.57], [2.17, 8.65, 44.45], [0.19, 10.48, 44.21], [0.42, 8.62, 43.88], [3.3, 10.48, 43.36], [4.98, 8.63, 43.08], [0.83, 8.63, 41.91], [5.29, 8.66, 41.28], [3.41, 8.67, 40.96], [5.35, 10.5, 40.82], [1.82, 8.61, 40.26], [1.56, 10.47, 39.75], [6.18, 8.65, 39.35], [5.93, 10.51, 38.84], [2.4, 8.62, 38.28], [4.34, 10.45, 38.14], [2.45, 10.46, 37.82], [0.51, 10.47, 37.17], [2.76, 10.53, 36.02], [4.09, 8.66, 35.07], [0.86, 10.46, 35.23], [1.29, 8.61, 34.76], [5.56, 10.46, 34.72], [3.5, 8.61, 32.62], [1.56, 10.53, 33.2], [1.66, 8.6, 32.84], [5.02, 10.54, 31.57], [0.21, 8.64, 31.75], [5.31, 1.24, 52.65], [3.69, 1.25, 51.87], [1.8, 1.24, 52.25], [3.59, 3.09, 51.47], [0.29, 1.25, 51.36], [0.03, 3.09, 50.71], [4.59, 1.25, 50.13], [4.44, 3.09, 49.64], [0.98, 1.25, 49.33], [2.89, 3.09, 48.86], [1.0, 3.09, 48.77], [5.49, 3.1, 48.08], [1.28, 3.09, 46.93], [2.96, 1.25, 46.65], [5.85, 3.11, 46.13], [6.08, 1.24, 45.8], [4.1, 3.07, 45.57], [2.17, 1.26, 44.45], [0.19, 3.09, 44.21], [0.42, 1.23, 43.88], [3.3, 3.09, 43.36], [4.98, 1.24, 43.08], [0.83, 1.24, 41.91], [5.29, 1.27, 41.28], [3.41, 1.27, 40.96], [5.35, 3.11, 40.82], [1.82, 1.22, 40.26], [1.56, 3.08, 39.75], [6.18, 1.26, 39.35], [5.93, 3.12, 38.84], [2.4, 1.23, 38.28], [4.34, 3.05, 38.14], [2.45, 3.07, 37.82], [0.51, 3.07, 37.21], [2.78, 3.1, 36.04], [4.49, 1.19, 35.92], [0.88, 3.07, 35.3], [1.19, 1.2, 34.95], [5.55, 2.99, 34.73], [3.79, 1.36, 33.0], [1.69, 3.08, 33.58], [2.03, 1.25, 33.13], [5.08, 3.16, 32.4], [1.29, 1.8, 31.49]], "relaxed_positions_A": [[4.85, 2.75, 7.83], [0.0, 0.06, 7.83], [1.55, 2.75, 7.83], [1.67, 0.9, 8.01], [6.4, 3.78, 8.01], [4.74, 0.89, 8.01], [3.2, 3.7, 8.06], [0.0, 3.71, 10.05], [1.61, 0.92, 10.05], [3.2, 3.7, 10.1], [4.8, 0.92, 10.05], [3.2, 1.84, 10.71], [1.6, 4.63, 10.71], [0.0, 1.85, 10.69], [4.81, 4.62, 10.71], [1.6, 4.62, 12.67], [3.2, 1.85, 12.67], [4.8, 4.62, 12.67], [0.0, 1.85, 12.67], [4.8, 2.77, 13.32], [0.0, 0.0, 13.32], [1.6, 2.77, 13.32], [3.2, 0.0, 13.32], [0.0, 0.0, 15.28], [4.8, 2.77, 15.28], [3.2, 0.0, 15.28], [1.6, 2.77, 15.28], [0.0, 3.7, 15.93], [1.6, 0.92, 15.93], [3.2, 3.7, 15.93], [4.8, 0.92, 15.93], [1.6, 0.92, 17.89], [6.4, 3.7, 17.89], [4.8, 0.92, 17.89], [3.2, 3.7, 17.89], [1.6, 4.62, 18.55], [3.2, 1.85, 18.55], [4.8, 4.62, 18.55], [0.0, 1.85, 18.55], [3.2, 1.85, 20.51], [1.6, 4.62, 20.51], [0.0, 1.85, 20.51], [4.8, 4.62, 20.51], [0.0, 0.0, 21.16], [4.8, 2.77, 21.16], [3.2, 0.0, 21.16], [1.6, 2.77, 21.16], [4.8, 2.77, 23.12], [0.0, 0.0, 23.12], [1.6, 2.77, 23.12], [3.2, 0.0, 23.12], [1.6, 0.92, 23.77], [6.4, 3.7, 23.77], [4.8, 0.92, 23.77], [3.2, 3.7, 23.77], [6.4, 3.69, 25.76], [1.61, 0.93, 25.76], [3.2, 3.7, 25.75], [4.81, 0.93, 25.74], [3.21, 1.84, 26.42], [1.6, 4.63, 26.41], [6.41, 1.85, 26.42], [4.8, 4.62, 26.43], [1.57, 4.68, 28.39], [3.25, 1.85, 28.39], [4.84, 4.63, 28.43], [6.39, 1.86, 28.4], [4.8, 2.78, 29.16], [6.41, 11.07, 29.06], [1.62, 2.8, 28.96], [3.27, 0.01, 29.13], [1.79, 2.88, 30.88], [1.65, 8.3, 7.83], [3.2, 5.6, 7.83], [4.75, 8.3, 7.83], [4.87, 6.44, 8.01], [3.2, 9.32, 8.01], [1.53, 6.44, 8.01], [6.4, 9.25, 8.06], [3.2, 9.25, 10.05], [4.81, 6.47, 10.05], [0.0, 9.24, 10.1], [1.6, 6.47, 10.05], [0.0, 7.39, 10.71], [4.8, 10.17, 10.71], [3.21, 7.39, 10.69], [1.61, 10.17, 10.71], [4.8, 10.16, 12.67], [6.4, 7.39, 12.67], [1.6, 10.16, 12.67], [3.2, 7.39, 12.67], [1.6, 8.32, 13.32], [3.2, 5.54, 13.32], [4.8, 8.32, 13.32], [6.4, 5.54, 13.32], [3.2, 5.54, 15.28], [1.6, 8.32, 15.28], [6.4, 5.54, 15.28], [4.8, 8.32, 15.28], [3.2, 9.24, 15.93], [4.8, 6.47, 15.93], [0.0, 9.24, 15.93], [1.6, 6.47, 15.93], [4.8, 6.47, 17.89], [3.2, 9.24, 17.89], [1.6, 6.47, 17.89], [6.4, 9.24, 17.89], [4.8, 10.16, 18.55], [0.0, 7.39, 18.55], [1.6, 10.16, 18.55], [3.2, 7.39, 18.55], [0.0, 7.39, 20.51], [4.8, 10.16, 20.51], [3.2, 7.39, 20.51], [1.6, 10.16, 20.51], [3.2, 5.54, 21.16], [1.6, 8.32, 21.16], [6.4, 5.54, 21.16], [4.8, 8.32, 21.16], [1.6, 8.32, 23.12], [3.2, 5.54, 23.12], [4.8, 8.32, 23.12], [6.4, 5.54, 23.12], [4.8, 6.47, 23.77], [3.2, 9.24, 23.77], [1.6, 6.47, 23.77], [0.0, 9.24, 23.77], [3.2, 9.26, 25.71], [4.83, 6.45, 25.72], [0.02, 9.24, 25.75], [1.59, 6.46, 25.71], [0.01, 7.39, 26.41], [4.81, 10.15, 26.38], [3.21, 7.39, 26.22], [1.62, 10.17, 26.44], [4.79, 10.18, 28.33], [0.02, 7.32, 28.42], [1.67, 10.17, 28.46], [3.21, 7.39, 28.06], [1.67, 8.28, 28.99], [3.21, 5.6, 28.94], [4.77, 8.29, 28.92], [6.39, 5.54, 29.18], [3.2, 7.37, 29.77], [5.18, 4.94, 52.78], [3.56, 4.94, 51.99], [1.67, 4.94, 52.38], [3.46, 6.79, 51.59], [0.15, 4.94, 51.48], [-0.1, 6.79, 50.84], [4.46, 4.94, 50.25], [4.31, 6.79, 49.77], [0.85, 4.94, 49.45], [2.76, 6.79, 48.98], [0.86, 6.79, 48.89], [5.36, 6.8, 48.21], [1.15, 6.78, 47.06], [2.83, 4.95, 46.78], [5.72, 6.8, 46.26], [5.95, 4.94, 45.92], [3.97, 6.76, 45.7], [2.04, 4.95, 44.57], [0.05, 6.79, 44.34], [0.29, 4.92, 44.01], [3.17, 6.78, 43.49], [4.85, 4.94, 43.21], [0.7, 4.94, 42.04], [5.16, 4.96, 41.41], [3.28, 4.97, 41.09], [5.22, 6.8, 40.94], [1.69, 4.91, 40.39], [1.43, 6.77, 39.88], [6.05, 4.95, 39.48], [5.8, 6.81, 38.97], [2.27, 4.92, 38.41], [4.21, 6.75, 38.26], [2.32, 6.76, 37.95], [0.37, 6.79, 37.3], [2.61, 6.74, 36.15], [4.32, 5.0, 35.97], [0.72, 6.77, 35.38], [1.04, 4.96, 35.01], [5.44, 6.83, 34.79], [3.6, 4.88, 33.65], [1.28, 6.62, 33.1], [1.91, 4.86, 33.18], [5.16, 6.88, 31.97], [2.15, 4.05, 31.45], [5.18, 8.64, 52.78], [3.56, 8.64, 51.99], [1.67, 8.64, 52.38], [3.46, 10.49, 51.59], [0.15, 8.64, 51.48], [-0.1, 10.49, 50.84], [4.46, 8.64, 50.25], [4.31, 10.49, 49.77], [0.85, 8.64, 49.45], [2.76, 10.49, 48.98], [0.86, 10.48, 48.89], [5.36, 10.49, 48.21], [1.15, 10.48, 47.06], [2.83, 8.64, 46.78], [5.72, 10.5, 46.26], [5.95, 8.63, 45.92], [3.97, 10.46, 45.7], [2.04, 8.65, 44.57], [0.05, 10.48, 44.34], [0.29, 8.62, 44.01], [3.17, 10.48, 43.49], [4.85, 8.63, 43.21], [0.7, 8.63, 42.04], [5.16, 8.66, 41.41], [3.28, 8.67, 41.09], [5.22, 10.5, 40.94], [1.69, 8.61, 40.39], [1.43, 10.47, 39.88], [6.05, 8.65, 39.48], [5.8, 10.51, 38.97], [2.27, 8.62, 38.41], [4.21, 10.45, 38.26], [2.32, 10.46, 37.95], [0.4, 10.45, 37.32], [2.62, 10.5, 36.14], [3.94, 8.64, 35.06], [0.76, 10.42, 35.34], [1.18, 8.56, 34.81], [5.46, 10.4, 34.88], [3.33, 8.49, 32.64], [1.49, 10.51, 33.34], [1.55, 8.58, 32.89], [5.17, 10.73, 31.5], [0.08, 8.71, 31.76], [5.18, 1.24, 52.78], [3.56, 1.25, 51.99], [1.67, 1.24, 52.38], [3.46, 3.09, 51.59], [0.15, 1.25, 51.48], [-0.1, 3.09, 50.84], [4.46, 1.25, 50.25], [4.31, 3.1, 49.77], [0.85, 1.25, 49.45], [2.76, 3.09, 48.98], [0.86, 3.09, 48.89], [5.36, 3.1, 48.21], [1.15, 3.09, 47.06], [2.83, 1.25, 46.78], [5.72, 3.11, 46.26], [5.95, 1.24, 45.92], [3.97, 3.07, 45.7], [2.04, 1.26, 44.57], [0.05, 3.09, 44.34], [0.29, 1.23, 44.01], [3.17, 3.09, 43.49], [4.85, 1.24, 43.21], [0.7, 1.24, 42.04], [5.16, 1.27, 41.41], [3.28, 1.27, 41.09], [5.22, 3.11, 40.94], [1.69, 1.22, 40.39], [1.43, 3.08, 39.88], [6.05, 1.26, 39.48], [5.8, 3.12, 38.97], [2.27, 1.23, 38.41], [4.21, 3.05, 38.26], [2.32, 3.07, 37.95], [0.39, 3.1, 37.36], [2.63, 3.08, 36.15], [4.36, 1.16, 35.95], [0.77, 3.09, 35.41], [0.99, 1.21, 35.06], [5.39, 3.11, 34.97], [3.63, 1.45, 33.56], [1.24, 3.08, 33.54], [1.9, 1.25, 33.28], [4.91, 3.18, 32.69], [1.6, 1.68, 31.49]], "largest_force_eV_per_A": 0.038}, "notes_on_the_results": {"warnings": ["The slab of BP carries a field, by which its levels are put 0.28 eV higher at the interface than in its middle. The values are less sure for that.", "Alone, the slab of BP has states deep in its gap, as a face that isn't fully reconstructed does. Its bare levels, the dipole and the work may therefore be far from a real surface's, and so may the line-up where the crystals hardly bond.", "The slab of PbTi₃O₇ carries a field, by which its levels are put 0.24 eV lower at the interface than in its middle. The values are less sure for that.", "In the slab of PbTi₃O₇, the elements' potentials have shifted from the bulk's by amounts that differ by 0.26 eV, and their mean places its edges.", "The joined cell has rearranged, moving an atom of B in BP by 2.2 Å and an atom of O in PbTi₃O₇ by 2.5 Å, and another search could end elsewhere.", "The crystals have begun to react or mix, and the values include that. These atoms have lost at least half of their shortest bonds to their own crystal, and are bonded to the other: 1 Pb of PbTi₃O₇ (from O to P).", "Alone, the slab of BP has rearranged, moving an atom of B by 2.2 Å, much as in the joined cell. Its bare levels are that slab's, and the work is measured against it."]}, "run_times": ["structure search with the learned potential PET-MAD and D3 (276 atoms): 1,203 s on 16 vCPUs (Intel Xeon).", "r²SCAN+rVV10 potentials and edges of a bulk crystal in our DFT code, 2 runs (2 to 22 atoms): 6 to 18 s each on 16 vCPUs (AMD EPYC, Intel Xeon).", "HSE06 band edges of a bulk crystal in our DFT code (2 atoms): 7 s on 16 vCPUs (Intel Xeon).", "HSE06 band edges of a bulk crystal in our DFT code (22 atoms): 10 s on 60 vCPUs (AMD EPYC).", "r²SCAN+rVV10 relaxation of a slab in our DFT code, 8 runs (132 to 276 atoms): 126 to 3,761 s each on 16 vCPUs (AMD EPYC, Intel Xeon).", "r²SCAN+rVV10 single point of a slab in our DFT code, 7 runs (132 to 276 atoms): 46 to 363 s each on 16 vCPUs (AMD EPYC, Intel Xeon)."]}